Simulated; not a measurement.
{"formula": "Li3Mg3In2", "space_group": "R3m", "property": "relaxed structure and formation energy", "method": {"name": "r²SCAN", "program": "dft", "known_error": "On alloys and other crystals with few anions or none in our tests, it missed measured formation enthalpies by 0.05 eV per atom and volumes by 1.5% on average. Its competing phases and elements may have used any of our builds. Put on one zero, their energies agreed within 0.13 meV per atom in nine of ten, but about one magnetic run in fifty ended in another state."}, "notes": ["A learned potential took the relaxation's first steps, and DFT finished it. No distortion of lower symmetry was looked for, except any that an order of spins or orbitals brings, so the crystal may be unstable against one.", "The hull is built from a list of measured and predicted phases of these elements, in the same method. Most of those were relaxed by a learned potential and then loosely by DFT, which in a few left the potential's cell as it was.", "The states at the Fermi level are averaged over about 0.1 eV.", "A label such as Li1 counts that element's sites, in the structure's order.", "The formation energy is relative to bcc Li, hcp Mg and tetragonal In."], "caution": "Some of these results are doubtful; see the notes after them.", "structure": {"cell": {"a": 4.835, "c": 23.731}, "sites": [["Li", "3a", 0, 0, 0], ["Li", "3a", 0, 0, 0.1205], ["Li", "3a", 0, 0, 0.4925], ["Mg", "3a", 0, 0, 0.3705], ["Mg", "3a", 0, 0, 0.6216], ["Mg", "3a", 0, 0, 0.8704], ["In", "3a", 0, 0, 0.2439], ["In", "3a", 0, 0, 0.7469]], "relaxed_in": "r²SCAN", "before_relaxation": {"source": "a guess, made by putting other elements into another crystal's structure, and relaxing or resizing it with learned potentials", "space_group": "R3m", "cell": {"a": 4.844, "c": 23.743}, "sites": [["Li", "3a", 0, 0, 0], ["Li", "3a", 0, 0, 0.1213], ["Li", "3a", 0, 0, 0.494], ["Mg", "3a", 0, 0, 0.3718], ["Mg", "3a", 0, 0, 0.6221], ["Mg", "3a", 0, 0, 0.8706], ["In", "3a", 0, 0, 0.2451], ["In", "3a", 0, 0, 0.7472]]}}, "values": {"formation_energy_eV_per_atom": -0.265, "energy_above_hull_meV_per_atom": 0, "cohesive_energy_eV_per_atom": 2.1, "band_gap_eV": 0.0, "states_at_fermi_level_per_eV_per_atom": 0.21, "unenhanced_sommerfeld_coefficient_mJ_per_K2_per_mol_of_atoms": 0.5, "density_g_per_cm3": 3.35, "volume_Å3_per_atom": 20.02, "magnetic_order": "none", "dimensions_of_bonding": 3, "is_polar": true, "nearest_neighbours_Å": {"Li–Li": 2.86, "Li–Mg": 2.89, "Li–In": 2.93, "Mg–In": 2.93}, "neighbours": {"Li1": "1 Li at 2.86 Å, 7 Mg (3 at 2.93, 3 at 2.99 and 1 at 3.08 Å) and 6 In (3 at 3.38 and 3 at 3.51 Å)", "Li2": "4 Li (1 at 2.86 and 3 at 2.94 Å), 4 In (1 at 2.93 and 3 at 2.95 Å) and 6 Mg at 3.42 Å", "Li3": "5 Mg (1 at 2.89, 3 at 2.98 and 1 at 3.06 Å), 3 Li at 2.94 Å and 6 In (3 at 3.36 and 3 at 3.44 Å)", "Mg1": "7 Li (1 at 2.89, 3 at 2.93 and 3 at 3.42 Å), 4 In (3 at 2.97 and 1 at 3.01 Å) and 3 Mg at 3.41 Å", "Mg2": "4 In (1 at 2.97 and 3 at 2.98 Å), 4 Li (3 at 2.99 and 1 at 3.06 Å) and 6 Mg (3 at 3.41 and 3 at 3.44 Å)", "Mg3": "4 In (1 at 2.93 and 3 at 2.95 Å), 7 Li (3 at 2.98, 1 at 3.08 and 3 at 3.42 Å) and 3 Mg at 3.44 Å", "In1": "7 Li (1 at 2.93, 3 at 3.44 and 3 at 3.51 Å) and 7 Mg (3 at 2.95, 3 at 2.98 and 1 at 3.01 Å)", "In2": "5 Mg (1 at 2.93 and 4 at 2.97 Å) and 9 Li (3 at 2.95, 3 at 3.36 and 3 at 3.38 Å)"}, "lowest_mixture_of_other_formulas": [{"formula": "Li2MgIn", "space_group": "P-43m", "share_of_atoms": 0.6, "formation_energy_eV_per_atom": -0.295, "structure_is_by_analogy": true}, {"formula": "Li3Mg8In4", "space_group": "C2/m", "share_of_atoms": 0.375, "formation_energy_eV_per_atom": -0.204, "structure_is_from": "our own calculations"}, {"formula": "Mg", "share_of_atoms": 0.025}], "energy_above_that_mixture_meV_per_atom": -12}, "notes_on_the_results": {"notes": ["Learned potentials relaxed some other structures of this formula and put them higher, and DFT didn't calculate them, so one may still be lower. The nearest is in space group Pmmm, and is estimated to lie about 55 meV per atom higher.", "The relaxed crystal is itself among the listed phases, one built by analogy with a form of Li₃Au₃In₂.", "No moments survive from a start with parallel spins."]}, "run_times": {"relaxation_and_ground_state": ["The learned potential PET-MAD, first guess at the structure, which DFT may not use (8 atoms): 11 s on 4 vCPUs (AMD EPYC).", "r²SCAN single point, 4 runs (8 atoms): from 8 s (64 k-points, spin-polarised) to 25 s (500 k-points) on 4 vCPUs (Intel Xeon), summing to 52 s.", "r²SCAN relaxation (8 atoms, 256 k-points, 4 steps): 12 s on 4 vCPUs (Intel Xeon).", "r²SCAN single point with band energies (8 atoms, 256 k-points, bands at 154 k-points): 15 s on 16 vCPUs (Intel Xeon).", "Together these used 9.0 vCPU-minutes."]}}